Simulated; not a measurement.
{"series": "Local modes of an interstitial F paired with another defect, in SiGe, ordered as zinc blende (the real alloy is random)", "what_changes": "the partner, with the pair's charge", "about": "These values are gathered from the members' own records, and the series may have further members that aren't given here. A pair of members is compared in the methods that have both. The methods disagree on it if two put it in opposite orders, each by more than any stated margin, and it's otherwise too close to tell if one is within that margin. Signs are counted likewise. A percentage is null where the mean size is within the margin. Agreement between methods doesn't show that they're right.", "quantities": [{"quantity": "the harmonic wavenumber of the highest local vibrational mode of the defect's light atoms and their neighbours, in cm⁻¹", "methods_and_checks": ["Plane-wave PAW DFT in VASP, by finite displacements, in cells of 64 to 224 sites. Each method relaxes the defect itself, on one fixed lattice. A mode counts as local only outside the host's phonon bands, so a defect with none may still vibrate faster than one whose mode lies in a gap between them. Another method's value is for the mode that is highest in r²SCAN, though it may not be that method's own highest. It's r²SCAN's value times their ratio, which may be from a smaller cell or fewer k-points. A small v is a vacancy. For modes of heavier atoms, r²SCAN passed a check against 45 measured lines in semiconductors, with none in an oxide. It found no mode for one. Its harmonic values of the rest were 2.0% off on average and 9% at worst, and its changes between defects in one host were 8% off, with the right sign in 269 of the 270 that were over 3%. HSE06 was about 2% off, and PBEsol and RPBE 3 to 4% too low."], "members": [{"member": "P_Ge–F_i(0)", "note": "In r²SCAN it lies 17% above the host's phonon bands. The light atom with the largest share is F (62%), which is nearest to Si at 1.76 Å.", "r²SCAN": 485.0, "HSE06": 484.0, "PBEsol": 431.0, "RPBE": 421.0}, {"member": "P_Si–F_i(0)", "note": "In r²SCAN it lies 3% above the host's phonon bands. It's mostly a motion of the atoms about the light ones.", "r²SCAN": 427.0, "HSE06": 435.0, "PBEsol": 417.0, "RPBE": 423.0}, {"member": "Sn_Ge–F_i(+1)", "note": "In r²SCAN it lies 67% above the host's phonon bands. The light atom with the largest share is F (67%), which is nearest to Si at 1.68 Å and Sn at 2.14 Å.", "r²SCAN": 695.0, "HSE06": 704.0, "PBEsol": 649.0, "RPBE": 646.0}, {"member": "Sn_Ge–F_i(-1)", "note": "In r²SCAN it lies 6% above the host's phonon bands. The light atom with the largest share is F (24%), which is nearest to Si at 1.80 Å. It's sensitive to the cell's size.", "r²SCAN": 442.0, "PBEsol": 417.0}, {"member": "Sb_Si–F_i(0)", "note": "In r²SCAN it lies 3% above the host's phonon bands. It's mostly a motion of the atoms about the light ones.", "r²SCAN": 427.0, "HSE06": 435.0, "PBEsol": 418.0, "RPBE": 424.0}], "agreement": {"margin": 10.0, "all methods": {"on_each_member's_sign": {"agree": 5, "disagree": 0}, "on_each_pair's_order": {"agree": 5, "disagree": 0, "too_close_to_tell": 5}}, "PBEsol against r²SCAN": {"on_each_member's_sign": {"agree": 5, "disagree": 0}, "on_each_pair's_order": {"agree": 7, "disagree": 0, "too_close_to_tell": 3}, "mean_difference": -28.8, "mean_absolute_difference_as_percent_of_the_mean_size": 5.8, "mean_absolute_difference_in_changes_between_members_as_percent_of_their_mean_size": 21.2}, "HSE06 against r²SCAN": {"on_each_member's_sign": {"agree": 4, "disagree": 0}, "on_each_pair's_order": {"agree": 5, "disagree": 0, "too_close_to_tell": 1}, "mean_difference": 6.0, "mean_absolute_difference_as_percent_of_the_mean_size": 1.3, "mean_absolute_difference_in_changes_between_members_as_percent_of_their_mean_size": 3.5}, "RPBE against r²SCAN": {"on_each_member's_sign": {"agree": 4, "disagree": 0}, "on_each_pair's_order": {"agree": 3, "disagree": 0, "too_close_to_tell": 3}, "mean_difference": -30.0, "mean_absolute_difference_as_percent_of_the_mean_size": 5.9, "mean_absolute_difference_in_changes_between_members_as_percent_of_their_mean_size": 26.5}}}]}